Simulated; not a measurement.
{"material": "amorphous Si₆₉Al₂₄Sc₇ oxynitride with 33% N", "family": "silicate, aluminate and oxynitride glasses", "design": {"Al": 24, "Mg": 0, "Sr": 0, "La": 0, "Y": 0, "Sc": 7, "Ta": 0, "Ti": 0, "nitrogen": 33}, "nominal_atomic_percent": {"Si": 26.71, "Al": 9.29, "Sc": 2.71, "O": 41.07, "N": 20.23}, "method": "One small cell of this glass, which a learned potential quenched from the melt. r²SCAN in the DFT code relaxed the atoms without spin, in a cell whose volume the potential had set, and HSE06 was run on the result. A gap lies between a cell's highest filled and lowest empty levels at Γ, so tail and defect states count. The formation energy is from the elements' crystals and O₂ and N₂ molecules, with no correction. The quench is many orders of magnitude faster than any real melt's, and the glass has no hydrogen or pores, so a deposited film may be denser or lighter. This composition may crystallise, unmix or lose nitrogen when it is really melted.", "check_against_measurements": "None of these values has been checked against measurements.", "atoms_in_the_cell": {"Al": 7, "N": 16, "O": 33, "Sc": 3, "Si": 21}, "shows_crystalline_order": false, "formation_energy_ev_per_atom": -2.346, "r2scan_gap_ev": 3.118, "hse06_gap_ev": 4.371, "relaxation": {"converged": true, "steps": 4, "energy_change_ev": -0.111, "largest_force_left_ev_per_angstrom": 0.057}, "structure_from_the_learned_potential": {"cubic_cell_side_angstrom": 9.988, "positions_angstrom": {"Al": [[8.657, 1.323, 6.543], [1.318, 4.198, 0.261], [5.759, 0.883, 1.39], [3.565, 3.752, 4.305], [4.921, 8.086, 5.136], [0.168, 8.878, 6.447], [4.734, 7.711, 1.657]], "N": [[9.561, 0.638, 9.653], [8.811, 6.307, 3.51], [4.618, 9.48, 1.229], [3.129, 4.445, 0.249], [0.211, 2.305, 6.268], [0.556, 5.505, 1.39], [1.522, 9.081, 7.717], [1.847, 0.142, 0.392], [8.235, 8.971, 3.156], [4.57, 4.158, 5.709], [7.569, 1.889, 7.933], [4.026, 5.685, 7.927], [2.014, 3.154, 4.832], [7.608, 6.757, 0.974], [9.769, 7.912, 9.625], [7.641, 4.539, 9.094]], "O": [[6.705, 4.383, 4.135], [7.128, 1.555, 0.571], [6.013, 7.422, 2.927], [7.288, 9.263, 9.469], [3.296, 6.888, 2.271], [0.491, 5.26, 8.903], [3.847, 0.26, 8.672], [5.246, 3.291, 8.167], [4.826, 6.899, 0.011], [9.602, 3.664, 3.54], [2.246, 6.953, 9.727], [0.072, 0.823, 2.476], [3.354, 8.221, 4.396], [6.368, 1.141, 3.022], [0.865, 2.724, 0.926], [8.096, 4.27, 1.796], [6.127, 9.313, 4.971], [9.826, 4.889, 5.681], [2.857, 0.886, 6.287], [0.385, 9.504, 4.84], [4.259, 8.554, 6.84], [1.088, 8.361, 2.694], [9.58, 7.211, 6.174], [7.151, 4.42, 6.674], [5.798, 6.577, 5.761], [2.668, 3.209, 7.476], [1.442, 6.392, 4.294], [4.291, 1.933, 0.766], [4.055, 3.532, 2.726], [7.509, 7.053, 8.228], [7.975, 1.317, 4.826], [8.842, 9.709, 7.146], [5.719, 4.352, 0.994]], "Sc": [[7.555, 2.873, 3.34], [5.432, 7.177, 7.891], [8.839, 5.545, 7.625]], "Si": [[4.059, 4.094, 7.354], [0.572, 1.17, 0.947], [7.64, 7.373, 2.676], [6.869, 3.423, 8.084], [4.266, 3.604, 1.145], [9.9, 6.338, 4.851], [7.895, 0.856, 9.292], [0.714, 9.38, 9.203], [6.054, 4.94, 5.499], [3.53, 0.351, 0.28], [0.706, 6.537, 0.038], [7.173, 5.018, 0.621], [8.026, 7.811, 9.601], [2.321, 7.492, 3.391], [1.955, 2.249, 6.324], [3.528, 5.947, 9.524], [9.398, 5.029, 2.483], [7.166, 0.072, 4.045], [9.952, 9.394, 3.305], [3.098, 9.642, 7.35], [0.386, 3.464, 5.012]]}}, "structure_relaxed_by_dft": {"cubic_cell_side_angstrom": 9.988, "positions_angstrom": {"Al": [[8.64, 1.315, 6.532], [1.319, 4.198, 0.281], [5.767, 0.872, 1.373], [3.577, 3.739, 4.295], [4.903, 8.1, 5.132], [0.161, 8.887, 6.441], [4.723, 7.697, 1.668]], "N": [[9.577, 0.67, 9.639], [8.814, 6.315, 3.518], [4.629, 9.468, 1.238], [3.136, 4.453, 0.259], [0.206, 2.288, 6.247], [0.578, 5.524, 1.41], [1.519, 9.127, 7.706], [1.861, 0.143, 0.406], [8.233, 8.97, 3.163], [4.566, 4.142, 5.714], [7.564, 1.878, 7.926], [4.011, 5.689, 7.929], [2.019, 3.163, 4.825], [7.622, 6.756, 0.974], [9.784, 7.94, 9.643], [7.629, 4.495, 9.103]], "O": [[6.689, 4.357, 4.139], [7.131, 1.569, 0.559], [6.014, 7.397, 2.929], [7.313, 9.269, 9.496], [3.293, 6.861, 2.281], [0.472, 5.268, 8.929], [3.856, 0.252, 8.68], [5.213, 3.281, 8.176], [4.821, 6.897, 0.019], [9.609, 3.669, 3.527], [2.248, 6.961, 9.723], [0.068, 0.81, 2.467], [3.344, 8.23, 4.388], [6.373, 1.16, 3.005], [0.876, 2.723, 0.938], [8.111, 4.278, 1.79], [6.106, 9.33, 4.95], [9.827, 4.884, 5.687], [2.874, 0.9, 6.278], [0.393, 9.508, 4.835], [4.258, 8.557, 6.837], [1.091, 8.359, 2.682], [9.582, 7.212, 6.187], [7.123, 4.4, 6.686], [5.798, 6.565, 5.758], [2.641, 3.213, 7.472], [1.449, 6.4, 4.307], [4.308, 1.925, 0.751], [4.069, 3.525, 2.72], [7.525, 7.046, 8.254], [7.96, 1.33, 4.806], [8.815, 9.701, 7.111], [5.733, 4.339, 0.998]], "Sc": [[7.54, 2.877, 3.286], [5.42, 7.164, 7.881], [8.81, 5.511, 7.661]], "Si": [[4.029, 4.09, 7.357], [0.584, 1.169, 0.95], [7.642, 7.377, 2.693], [6.832, 3.391, 8.091], [4.275, 3.592, 1.132], [9.909, 6.343, 4.874], [7.909, 0.861, 9.285], [0.735, 9.411, 9.201], [6.046, 4.926, 5.502], [3.542, 0.342, 0.285], [0.708, 6.558, 0.045], [7.172, 5.029, 0.617], [8.051, 7.822, 9.611], [2.318, 7.495, 3.386], [1.958, 2.252, 6.305], [3.532, 5.952, 9.535], [9.407, 5.043, 2.488], [7.15, 0.088, 4.033], [9.967, 9.393, 3.301], [3.108, 9.661, 7.351], [0.387, 3.459, 5.01]]}}, "run_times": ["a learned potential's quench at 7 K/ps in LAMMPS, 4 melts to a run, 4 runs (398 to 403 atoms): 4,368 to 4,485 s each on 4 vCPUs (AMD EPYC).", "a learned potential's quench of 6 small cells in LAMMPS (80 atoms): 397 s on 4 vCPUs (AMD EPYC).", "r²SCAN relaxation, 6 runs (80 to 83 atoms): 21 to 39 s each on 16 vCPUs (AMD EPYC).", "r²SCAN single point, 6 runs (80 to 83 atoms): 6 to 11 s each on 16 vCPUs (AMD EPYC, Intel Xeon).", "HSE06 single point, 6 runs (80 to 83 atoms): 11 to 24 s each on 16 vCPUs (AMD EPYC)."]}